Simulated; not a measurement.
{"subject": "Diffusion of Sn along the coincidence interface of Ru(0001) with Ti-terminated TiN(111)", "series": ["Solutes and the host's own atoms diffusing along the coincidence interface of Ru(0001) with Ti-terminated TiN(111), in which the moving element changes", "Diffusion of Sn along interfaces of Ru (hcp), in which the liner or cap changes"], "method": "Plane-wave PAW r²SCAN, at a cutoff of 510 eV, with no spin–orbit coupling, zero-point energy, tunnelling or entropy. The periodic cell has 187 sites and one defect, 10.8 Å from its images. Its size is fixed, as are the atoms at its second interface, 12.9 Å away through the Ru and 9.5 Å on the other side. The perfect crystal's cell has 96 sites, and meshes that are about as dense. A learned potential proposed the defect's forms and the hops between them, some of several atoms at once, from 4.5 Å into the Ru, where heights are negative, to 1.0 Å beyond the interface. The guest wasn't tried on the sites of the TiN or inside that, where it may lie lower. An optimiser of ours then relaxed on r²SCAN's forces the forms that might be lowest, and the forms and saddles of the lowest routes, aiming at 0.03 eV/Å, on 4 k-points and with a Gaussian smearing of 0.25 eV. Those runs had no spin. It passed by those of the host's hops that the potential, corrected by the case's DFT results, put about 0.3 eV or more under their route's top. Hops in which atoms pass from site to site in a ring round the cell were left out. Each relaxed hop was traced from end to end, in steps that move no atom by more than about 1 Å, so a short one may have no points but its ends and its top. No frequencies were calculated. Each energy is a single point on 25 k-points, with a search for lower electronic states, extrapolated from a smearing of 0.15 eV. There the program solves a few k-points and interpolates to the rest, and the search's trials take a coarser mesh. The other methods are such single points on r²SCAN's deciding structures, on 25 k-points, scaled to their own volume of Ru: PBEsol (480 eV, lengths × 0.9954) and RPBE (480 eV, lengths × 1.0116). Lengths, charges and moments are r²SCAN's. A route is a chain of hops that carries Sn on without end, at least partly along the named direction, and its migration barrier is its highest point over that defect's lowest form. A guest and its vacancy or extra atom travel together, within about half the cell's width, so routes on which they part are left out. Each activation energy counts from the lowest state in its own cell, so where the interface binds the mover it can have a higher one than the crystal and still carry more. An activation energy adds the cost of forming that defect from the lowest state of Sn in the same cell, with the host's atoms taken from or given to the perfect crystal.", "known_errors": "In random cases without a gap, a second search, twice as hard and on another potential, changed the easiest direction's value by 0.03 eV on average (2% of the mean value), and by over 0.1 eV in 4 of 32, and the other direction's by 0.02 eV on average (1% of the mean value), and by over 0.1 eV in 3 of 32. In tests, mostly of metals' grain boundaries, a new search in a cell of about twice the area changed the easiest direction's value by 0.15 eV on average (8% of the mean value), and by over 0.1 eV in 7 of 12, and the other direction's by 0.13 eV on average (6% of the mean value), and by over 0.1 eV in 3 of 11. One ordered boundary or interface at 0 K isn't a real one, which is more disordered and has many routes.", "lab_check": "This sort missed its lab check, of activation energies along wires' interfaces. Differences between liners or caps were off by 0.39 eV, or 128% of their measured size. Real liners and caps are often amorphous, and ours are crystals.", "clean_interface": {"method": "r²SCAN", "surface_cells_of_wire_and_partner": [16, 13], "angle_between_their_shortest_lattice_vectors_deg": 13.9, "wire_strain_percent": 0, "partner_principal_strains_percent": [0.3, 0.3], "wire_thickness_A": 12.9, "partner_thickness_A": 9.5, "wire_atoms_in_a_full_layer": 16, "wire_atoms_added_at_the_interface": 0, "wires_outer_layers": [{"atoms": 16, "spacing_from_the_partners_first_layer_A": 2.24}], "pairs_across_the_interface": {"Ru-N": {"shortest_A": 3.45}, "Ru-Ti": {"shortest_A": 2.41, "within_3.67_A": {"pairs_per_nm2": 53.3, "mean_A": 2.99}}}, "work_of_separation_J_m2": 5.19, "work_of_parting_one_layer_within_the_wire_J_m2": 4.95, "found_by": "learned potentials' searches over translations and the number of the wire's atoms, with the lowest forms relaxed in r²SCAN. The orientation and termination were chosen, and the interface was kept sharp."}, "in_the_perfect_crystal": [{"defect": "Sn on a site", "searched": {"PET-MAD": {"starts": 5, "forms": 1}, "r²SCAN": {"forms": 1}}, "forms": [{"form": "A", "Sn": {"neighbours_A": {"Ru": [2.72, 2.72, 2.72, 2.72, 2.72, 2.72, 2.76, 2.76, 2.76, 2.76, 2.76, 2.77]}, "next_atom_beyond_those_A": 3.78, "Voronoi_volume_A3": 14.5, "from_the_nearest_Ru_site_A": 0.0, "Bader_charge_e": 0.64}, "over_the_lowest_form_eV": {"r²SCAN": 0.0}}], "lowest_form_over_the_lowest_state_of_Sn_here_eV": {"r²SCAN": 0.0, "PBEsol": 0.0, "RPBE": 0.0}}, {"defect": "Sn in place of Ru, with one Ru vacancy", "searched": {"PET-MAD": {"starts": 40, "forms": 8, "paths": 30}, "r²SCAN": {"forms": 3, "paths": 3, "further_tops_looked_at": 3}}, "forms": [{"form": "A", "Sn": {"neighbours_A": {"Ru": [2.66, 2.66, 2.69, 2.69, 2.76, 2.76, 2.77, 2.82, 2.82, 2.83, 2.83]}, "next_atom_beyond_those_A": 3.67, "Voronoi_volume_A3": 16.1, "from_the_nearest_Ru_site_A": 0.16, "Bader_charge_e": 0.61}, "emptiest_Ru_site_before_it_was_emptied": {"neighbours_A": {"Ru": [2.64, 2.64, 2.64, 2.64, 2.64, 2.64, 2.7, 2.7, 2.7, 2.7, 2.7, 2.7]}, "next_atom_beyond_those_A": 3.78, "Voronoi_volume_A3": 13.5}, "nearest_atom_to_that_site_now_A": 2.48, "Sn_to_that_A": 2.48, "over_the_lowest_form_eV": {"r²SCAN": 0.0}}, {"form": "B", "Sn": {"neighbours_A": {"Ru": [2.68, 2.68, 2.7, 2.71, 2.71, 2.73, 2.77, 2.77, 2.81, 2.82, 2.9]}, "next_atom_beyond_those_A": 3.67, "Voronoi_volume_A3": 16.0, "from_the_nearest_Ru_site_A": 0.13, "Bader_charge_e": 0.59}, "emptiest_Ru_site_before_it_was_emptied": {"neighbours_A": {"Ru": [2.64, 2.64, 2.64, 2.64, 2.64, 2.64, 2.7, 2.7, 2.7, 2.7, 2.7, 2.7]}, "next_atom_beyond_those_A": 3.78, "Voronoi_volume_A3": 13.5}, "nearest_atom_to_that_site_now_A": 2.57, "Sn_to_that_A": 2.57, "over_the_lowest_form_eV": {"r²SCAN": 0.1}}], "lowest_form_over_the_lowest_state_of_Sn_here_eV": {"r²SCAN": 2.25, "PBEsol": 2.44, "RPBE": 2.1}, "main_hops": [{"hop": 1, "between_forms": ["B", "B"], "atoms_that_move_A": [["Sn", 2.44]], "Sn_at_the_top": {"neighbours_A": {"Ru": [2.46, 2.51, 2.52, 2.59, 2.9, 2.9, 2.91, 2.91]}, "next_atom_beyond_those_A": 3.49, "Voronoi_volume_A3": 17.8, "Bader_charge_e": 0.67}, "top_over_its_two_ends_eV": {"r²SCAN": [0.96, 0.96]}, "top_over_the_lowest_form_eV": {"r²SCAN": 1.06}}, {"hop": 2, "between_forms": ["B", "one that isn't listed"], "atoms_that_move_A": [["Ru", 2.6]], "Ru_at_the_top": {"neighbours_A": {"Ru": [2.38, 2.44, 2.44, 2.54, 2.79, 2.79, 2.84, 2.84]}, "next_atom_beyond_those_A": 3.42, "Voronoi_volume_A3": 16.8, "Bader_charge_e": 0.08}, "top_over_the_lowest_form_eV": {"r²SCAN": 2.52}}, {"hop": 3, "between_forms": ["B", "B"], "atoms_that_move_A": [["Ru", 2.8]], "Ru_at_the_top": {"neighbours_A": {"Ru": [2.35, 2.48, 2.48, 2.79, 2.79, 2.79, 2.79], "Sn": [2.63]}, "next_atom_beyond_those_A": 3.43, "Voronoi_volume_A3": 16.9, "Bader_charge_e": -0.01}, "top_over_its_two_ends_eV": {"r²SCAN": [2.44, 2.44]}, "top_over_the_lowest_form_eV": {"r²SCAN": 2.53}}], "lowest_route_in_any_direction": {"hops_in_a_repeat": 5, "repeat_A": 2.7, "highest_hop": 3, "migration_barrier_eV": {"r²SCAN": 2.53, "PBEsol": 2.62, "RPBE": 2.34}}}, {"defect": "Sn as an interstitial, or on a site beside an interstitial Ru atom", "not_calculated": "The learned potential put this defect's forms, and any routes that it found, over 1 eV above another's."}], "at_the_interface": [{"defect": "Sn on a site", "searched": {"PET-MAD": {"starts": 28, "forms": 12}, "r²SCAN": {"forms": 3}}, "forms": [{"form": "A", "Sn": {"height_A": -1.09, "neighbours_A": {"Ru": [2.71, 2.72, 2.73, 2.76, 2.76, 2.79, 2.79, 2.82, 2.87], "Ti": [2.78, 2.79, 3.03]}, "next_atom_beyond_those_A": 3.66, "Voronoi_volume_A3": 15.4, "from_the_nearest_Ru_site_A": 0.04, "Bader_charge_e": 0.06}, "over_the_lowest_form_eV": {"r²SCAN": 0.0}}], "lowest_form_over_the_lowest_state_of_Sn_here_eV": {"r²SCAN": 0.0, "PBEsol": 0.0, "RPBE": 0.0}}, {"defect": "Sn in place of Ru, with one Ru vacancy", "searched": {"PET-MAD": {"starts": 292, "forms": 264, "paths": 460}, "r²SCAN": {"forms": 19, "paths": 12, "further_tops_looked_at": 8}}, "forms": [{"form": "A", "Sn": {"height_A": -1.11, "neighbours_A": {"Ru": [2.66, 2.67, 2.71, 2.72, 2.77, 2.84, 2.97, 2.99], "Ti": [2.67, 2.89]}, "next_atom_beyond_those_A": 3.35, "Voronoi_volume_A3": 16.9, "from_the_nearest_Ru_site_A": 0.22, "Bader_charge_e": 0.01}, "emptiest_Ru_site_before_it_was_emptied": {"height_A": -1.21, "neighbours_A": {"Ti": [2.41], "Ru": [2.59, 2.59, 2.63, 2.67, 2.67, 2.68, 2.68, 2.69, 2.75]}, "next_atom_beyond_those_A": 3.48, "Voronoi_volume_A3": 14.1}, "nearest_atom_to_that_site_now_A": 2.21, "Sn_to_that_A": 2.45, "over_the_lowest_form_eV": {"r²SCAN": 0.0}}, {"form": "B", "Sn": {"height_A": -1.1, "neighbours_A": {"Ru": [2.69, 2.69, 2.73, 2.76, 2.77, 2.81, 2.83, 3.03], "Ti": [2.76, 2.84, 2.98]}, "next_atom_beyond_those_A": 3.64, "Voronoi_volume_A3": 16.9, "from_the_nearest_Ru_site_A": 0.13, "Bader_charge_e": -0.04}, "emptiest_Ru_site_before_it_was_emptied": {"height_A": -1.08, "neighbours_A": {"Ru": [2.64, 2.65, 2.68, 2.68, 2.7, 2.7, 2.72, 2.74, 2.8], "Ti": [2.68, 2.7, 3.03]}, "next_atom_beyond_those_A": 3.63, "Voronoi_volume_A3": 14.2}, "nearest_atom_to_that_site_now_A": 2.59, "Sn_to_that_A": 2.59, "over_the_lowest_form_eV": {"r²SCAN": 0.89}}, {"form": "C", "Sn": {"height_A": -1.11, "neighbours_A": {"Ru": [2.7, 2.71, 2.74, 2.74, 2.75, 2.8, 2.86, 2.91], "Ti": [2.75, 2.8, 3.08]}, "next_atom_beyond_those_A": 3.65, "Voronoi_volume_A3": 16.8, "from_the_nearest_Ru_site_A": 0.07, "Bader_charge_e": -0.02}, "emptiest_Ru_site_before_it_was_emptied": {"height_A": -1.08, "neighbours_A": {"Ru": [2.64, 2.65, 2.68, 2.68, 2.7, 2.7, 2.72, 2.74, 2.8], "Ti": [2.68, 2.7, 3.03]}, "next_atom_beyond_those_A": 3.63, "Voronoi_volume_A3": 14.2}, "nearest_atom_to_that_site_now_A": 2.63, "Sn_to_that_A": 2.64, "over_the_lowest_form_eV": {"r²SCAN": 0.9}}, {"form": "D", "Sn": {"height_A": -1.12, "neighbours_A": {"Ru": [2.62, 2.67, 2.76, 2.79, 2.79, 2.87, 2.9, 2.94], "Ti": [2.65, 3.01, 3.12]}, "next_atom_beyond_those_A": 3.65, "Voronoi_volume_A3": 17.2, "from_the_nearest_Ru_site_A": 0.21, "Bader_charge_e": 0.0}, "emptiest_Ru_site_before_it_was_emptied": {"height_A": -1.08, "neighbours_A": {"Ru": [2.64, 2.65, 2.68, 2.68, 2.7, 2.7, 2.72, 2.74, 2.8], "Ti": [2.68, 2.7, 3.03]}, "next_atom_beyond_those_A": 3.63, "Voronoi_volume_A3": 14.2}, "nearest_atom_to_that_site_now_A": 2.53, "Sn_to_that_A": 2.53, "over_the_lowest_form_eV": {"r²SCAN": 1.05}}, {"form": "E", "Sn": {"height_A": -1.11, "neighbours_A": {"Ru": [2.65, 2.73, 2.73, 2.76, 2.79, 2.8, 2.82, 2.82, 2.87], "Ti": [2.67, 3.02, 3.06]}, "next_atom_beyond_those_A": 3.63, "Voronoi_volume_A3": 15.5, "from_the_nearest_Ru_site_A": 0.13, "Bader_charge_e": 0.08}, "emptiest_Ru_site_before_it_was_emptied": {"height_A": -1.1, "neighbours_A": {"Ti": [2.55, 2.86], "Ru": [2.64, 2.65, 2.65, 2.66, 2.67, 2.68, 2.73, 2.73, 2.79]}, "next_atom_beyond_those_A": 3.27, "Voronoi_volume_A3": 14.3}, "nearest_atom_to_that_site_now_A": 2.4, "Sn_to_that_A": 4.53, "over_the_lowest_form_eV": {"r²SCAN": 1.1}}], "lowest_form_over_the_lowest_state_of_Sn_here_eV": {"r²SCAN": 1.35, "PBEsol": 1.46, "RPBE": 1.26}, "main_hops": [{"hop": 1, "between_forms": ["B", "C"], "atoms_that_move_A": [["Sn", 2.53]], "Sn_at_the_top": {"height_A": -1.09, "neighbours_A": {"Ru": [2.51, 2.54, 2.63, 2.85, 2.94], "Ti": [2.63, 3.0]}, "next_atom_beyond_those_A": 3.16, "Voronoi_volume_A3": 19.0, "Bader_charge_e": 0.11}, "top_over_its_two_ends_eV": {"r²SCAN": [0.95, 0.95]}, "top_over_the_lowest_form_eV": {"r²SCAN": 1.84}}, {"hop": 2, "between_forms": ["one that isn't listed", "one that isn't listed"], "atoms_that_move_A": [["Ru", 3.0]], "Ru_at_the_top": {"height_A": -0.9, "neighbours_A": {"Ti": [2.34, 2.81, 2.89], "Ru": [2.42, 2.57], "Sn": [2.58]}, "next_atom_beyond_those_A": 3.16, "Voronoi_volume_A3": 17.5, "Bader_charge_e": -0.73}, "top_over_the_lowest_form_eV": {"r²SCAN": 2.36}}, {"hop": 3, "between_forms": ["C", "one that isn't listed"], "atoms_that_move_A": [["Ru", 2.52]], "Ru_at_the_top": {"height_A": -0.96, "neighbours_A": {"Ti": [2.5, 2.68, 3.09], "Ru": [2.51, 2.52, 2.64, 2.93, 3.0, 3.07]}, "next_atom_beyond_those_A": 3.31, "Voronoi_volume_A3": 17.3, "Bader_charge_e": -0.65}, "top_over_the_lowest_form_eV": {"r²SCAN": 2.4}}, {"hop": 4, "between_forms": ["one that isn't listed", "C"], "atoms_that_move_A": [["Ru", 2.6]], "Ru_at_the_top": {"height_A": -0.89, "neighbours_A": {"Ru": [2.47, 2.52, 2.56], "Ti": [2.54, 2.57]}, "next_atom_beyond_those_A": 2.82, "Voronoi_volume_A3": 17.6, "Bader_charge_e": -0.64}, "top_over_the_lowest_form_eV": {"r²SCAN": 2.42}}, {"hop": 5, "between_forms": ["E", "D"], "atoms_that_move_A": [["Ru", 2.54]], "Ru_at_the_top": {"height_A": -0.95, "neighbours_A": {"Ti": [2.52, 2.65], "Ru": [2.52, 2.55, 2.58]}, "next_atom_beyond_those_A": 2.98, "Voronoi_volume_A3": 17.1, "Bader_charge_e": -0.65}, "top_over_its_two_ends_eV": {"r²SCAN": [1.33, 1.38]}, "top_over_the_lowest_form_eV": {"r²SCAN": 2.43}}], "lowest_route_along_[2-1-10]": {"hops_in_a_repeat": 27, "repeat_A": {"[2-1-10]": 5.41, "[01-10]": 9.37}, "highest_hop": 5, "migration_barrier_eV": {"r²SCAN": 2.43, "PBEsol": 2.54, "RPBE": 2.27}}, "lowest_route_along_[01-10]": {"hops_in_a_repeat": 27, "repeat_A": {"[2-1-10]": 5.41, "[01-10]": 9.37}, "highest_hop": 5, "migration_barrier_eV": {"r²SCAN": 2.43, "PBEsol": 2.54, "RPBE": 2.27}}}, {"defect": "Sn as an interstitial, or on a site beside an interstitial Ru atom", "not_calculated": "The learned potential put this defect's forms, and any routes that it found, over 1 eV above another's."}], "result": {"in the perfect crystal": {"carried_in_r²SCAN_by": "Sn in place of Ru, with one Ru vacancy", "activation_energy_eV": {"r²SCAN": 4.78, "PBEsol": 5.06, "RPBE": 4.45}}, "along [2-1-10]": {"carried_in_r²SCAN_by": "Sn in place of Ru, with one Ru vacancy", "activation_energy_eV": {"r²SCAN": 3.78, "PBEsol": 4.0, "RPBE": 3.52}}, "along [01-10]": {"carried_in_r²SCAN_by": "Sn in place of Ru, with one Ru vacancy", "activation_energy_eV": {"r²SCAN": 3.78, "PBEsol": 4.0, "RPBE": 3.52}}, "segregation_energy_eV_negative_if_bound": {"r²SCAN": -0.77, "PBEsol": -0.86, "RPBE": -0.74}, "easiest_top_over_the_lowest_state_in_the_perfect_crystal_eV": {"r²SCAN": 3.02, "PBEsol": 3.14, "RPBE": 2.79}, "easiest_direction_less_the_perfect_crystal_eV": {"r²SCAN": -1.0, "PBEsol": -1.06, "RPBE": -0.92}, "agreement": "The methods agree on the sign. In r²SCAN, PBEsol and RPBE the activation energy is lower along the interface. They span 0.14 eV, or 13% of the largest.", "with_the_segregation_energy_counted": {"about": "That difference plus the segregation energy is the change in the activation energy of the flux of Sn, while it's dilute and in equilibrium with the perfect crystal. A strongly bound one soon fills its sites, and then gains less.", "easiest_direction_less_the_perfect_crystal_eV": {"r²SCAN": -1.77, "PBEsol": -1.92, "RPBE": -1.66}, "agreement": "The methods agree on the sign. In r²SCAN, PBEsol and RPBE that flux has a lower activation energy along the interface. They span 0.26 eV, or 14% of the largest."}, "log10_rates": {"about": "The common logarithm of (kT/h) exp(−E/kT), per second, with that activation energy as E. The prefactor is assumed, and entropies and correlation are left out, so it may be off by a few powers of ten.", "at_100_C": {"easiest direction": {"r²SCAN": -38.2, "PBEsol": -41.1, "RPBE": -34.7, "spread": 6.4}, "perfect crystal": {"r²SCAN": -51.7, "PBEsol": -55.4, "RPBE": -47.2, "spread": 8.2}}, "at_400_C": {"easiest direction": {"r²SCAN": -15.2, "PBEsol": -16.8, "RPBE": -13.2, "spread": 3.6}, "perfect crystal": {"r²SCAN": -22.6, "PBEsol": -24.7, "RPBE": -20.2, "spread": 4.5}}}}, "structures": {"of": "Sn in place of Ru, with one Ru vacancy, at the interface, relaxed in r²SCAN", "cell_A": [[10.8172, 0.0, 0.0], [-5.4086, 9.368, 0.0], [5.4086, -3.1227, 22.3658]], "interface_at_z_A": 11.18, "symbols": "N N N N N N N N N N N N N Ti Ti Ti Ti Ti Ti Ti Ti Ti Ti Ti Ti Ti Ru Ru Ru Ru Ru Ru Ru Ru Ru Ru Ru Ru Ru Ru Ru Ru Ti Ti Ti Ti Ti Ti Ti Ti Ti Ti Ti Ti Ti N N N N N N N N N N N N N Ti Ti Ti Ti Ti Ti Ti Ti Ti Ti Ti Ti Ti N N N N N N N N N N N N N Ti Ti Ti Ti Ti Ti Ti Ti Ti Ti Ti Ti Ti Ru Ru Ru Ru Ru Ru Ru Ru Ru Ru Ru Ru Ru Ru Ru Ru Ru Ru Ru Ru Ru Ru Ru Ru Ru Ru Ru Ru Ru Ru Ru Ru Ru Ru Ru Ru Ru Ru Ru Ru Ru Ru Ru Ru Ru Ru Ru Ru Ru Ru Ru Ru Ru Ru Ru Ru Ru Ru Ru Ru Ru Ru Ru Ru Ru Ru Ru Ru Ru Ru Ru Ru Ru Ru Ru Ru Ru Ru Sn", "lowest_form_A": [[9.99, 3.34, 18.35], [12.06, 1.21, 18.32], [2.09, 4.08, 18.36], [14.12, -0.96, 18.36], [4.12, 1.94, 18.35], [5.0, 4.84, 18.37], [0.02, 6.22, 18.4], [6.19, -0.24, 18.4], [7.04, 2.65, 18.37], [7.91, 5.51, 18.37], [8.33, -2.35, 18.4], [9.15, 0.51, 18.36], [11.24, -1.65, 18.35], [8.7, 2.21, 19.55], [10.82, 0.04, 19.5], [11.66, 2.86, 19.5], [12.87, -2.19, 19.55], [2.87, 0.72, 19.5], [3.78, 3.61, 19.55], [9.57, 5.0, 19.54], [4.91, -1.5, 19.53], [5.77, 1.47, 19.54], [6.65, 4.33, 19.54], [1.76, 5.74, 19.53], [7.88, -0.61, 19.53], [4.61, 6.52, 19.54], [1.18, 5.91, 21.86], [5.34, -1.08, 21.86], [3.97, 1.2, 21.75], [2.53, 3.52, 21.76], [3.86, 5.81, 21.76], [8.02, -1.2, 21.86], [6.76, 1.18, 21.76], [5.32, 3.51, 21.74], [6.6, 5.89, 21.74], [10.68, -1.15, 21.75], [9.41, 1.17, 21.76], [8.02, 3.59, 21.74], [9.32, 6.0, 21.76], [13.42, -1.06, 21.76], [12.06, 1.21, 21.77], [10.7, 3.58, 21.75], [7.53, 7.25, 12.27], [9.52, 5.1, 12.29], [5.01, -1.39, 12.34], [0.74, 2.98, 12.32], [1.66, 5.82, 12.33], [7.89, -0.77, 12.41], [2.96, 0.84, 12.29], [3.73, 3.68, 12.3], [4.61, 6.48, 12.29], [10.84, -0.02, 12.12], [5.81, 1.52, 12.29], [6.64, 4.37, 12.31], [8.68, 2.21, 12.34], [-1.65, 6.76, 13.49], [0.39, 4.62, 13.49], [1.23, 7.47, 13.52], [2.46, 2.48, 13.45], [3.32, 5.34, 13.49], [9.6, -1.17, 13.44], [4.57, 0.29, 13.49], [5.38, 3.18, 13.48], [6.27, 6.05, 13.46], [12.48, -0.42, 13.4], [7.45, 0.96, 13.48], [8.3, 3.87, 13.48], [10.38, 1.69, 13.41], [7.91, 5.56, 14.68], [9.97, 3.4, 14.68], [0.0, 6.28, 14.68], [12.04, 1.23, 14.62], [2.07, 4.12, 14.68], [2.91, 7.0, 14.7], [3.32, -0.93, 14.66], [4.14, 1.96, 14.68], [4.99, 4.85, 14.69], [11.23, -1.63, 14.64], [6.22, -0.21, 14.69], [7.05, 2.65, 14.68], [9.15, 0.51, 14.65], [9.56, 5.06, 15.93], [11.64, 2.9, 15.9], [1.66, 5.79, 15.94], [2.89, 0.75, 15.9], [3.73, 3.64, 15.92], [4.58, 6.52, 15.92], [4.98, -1.42, 15.94], [5.8, 1.47, 15.93], [6.65, 4.35, 15.92], [12.89, -2.14, 15.91], [7.9, -0.69, 15.93], [8.72, 2.17, 15.91], [10.81, 0.02, 15.88], [8.31, 3.84, 17.16], [10.39, 1.68, 17.15], [0.41, 4.57, 17.17], [12.48, -0.46, 17.15], [2.48, 2.42, 17.15], [3.33, 5.31, 17.17], [9.15, 6.73, 17.16], [4.56, 0.25, 17.17], [5.38, 3.15, 17.16], [6.25, 6.03, 17.16], [6.65, -1.91, 17.2], [7.47, 0.98, 17.16], [9.56, -1.18, 17.16], [10.69, 0.43, 1.59], [9.36, 2.76, 1.55], [8.01, 5.09, 1.52], [6.64, 7.44, 1.54], [2.59, 0.38, 1.58], [1.27, 2.76, 1.59], [-0.08, 5.09, 1.53], [-1.46, 7.41, 1.53], [5.28, 0.39, 1.53], [3.95, 2.74, 1.55], [2.61, 5.11, 1.54], [1.24, 7.44, 1.5], [7.98, 0.42, 1.54], [6.64, 2.75, 1.52], [5.3, 5.11, 1.52], [3.94, 7.46, 1.53], [9.34, -0.38, 3.65], [8.0, 1.97, 3.66], [6.65, 4.3, 3.64], [5.29, 6.64, 3.66], [1.24, -0.39, 3.67], [-0.11, 1.97, 3.68], [-1.46, 4.31, 3.65], [-2.82, 6.63, 3.64], [3.95, -0.4, 3.65], [2.61, 1.96, 3.69], [1.26, 4.31, 3.66], [-0.1, 6.64, 3.64], [6.64, -0.39, 3.64], [5.3, 1.95, 3.66], [3.95, 4.3, 3.65], [2.59, 6.64, 3.65], [8.0, 0.39, 5.82], [6.65, 2.73, 5.8], [5.3, 5.06, 5.83], [3.94, 7.39, 5.79], [10.71, 0.39, 5.78], [9.37, 2.74, 5.8], [7.99, 5.07, 5.82], [6.64, 7.4, 5.81], [2.6, 0.37, 5.8], [1.24, 2.71, 5.82], [-0.11, 5.07, 5.82], [-1.47, 7.4, 5.82], [5.3, 0.38, 5.81], [3.97, 2.71, 5.83], [2.6, 5.07, 5.83], [1.24, 7.4, 5.8], [9.4, -0.44, 7.84], [8.04, 1.98, 7.89], [6.65, 4.27, 7.95], [5.27, 6.61, 7.95], [12.01, -0.4, 7.89], [10.7, 1.89, 7.94], [9.35, 4.3, 7.94], [7.98, 6.62, 7.93], [3.96, -0.43, 7.9], [2.62, 1.9, 7.91], [1.25, 4.25, 7.92], [-0.11, 6.62, 7.92], [6.65, -0.42, 7.89], [5.34, 1.91, 7.95], [3.95, 4.24, 7.94], [2.58, 6.6, 7.95], [6.67, 2.75, 10.13], [5.28, 5.01, 10.09], [3.88, 7.34, 10.11], [9.52, 2.87, 10.13], [7.97, 5.11, 10.09], [6.52, 7.46, 10.05], [2.57, 0.28, 9.97], [1.29, 2.62, 10.01], [-0.04, 5.11, 10.05], [-1.46, 7.37, 10.07], [5.26, 0.28, 10.1], [4.0, 2.6, 10.09], [2.58, 4.96, 10.07], [1.21, 7.36, 10.07], [8.24, 0.47, 10.07]], "top_of_the_easiest_route_A": [[9.99, 3.34, 18.35], [12.06, 1.21, 18.32], [2.09, 4.08, 18.36], [14.12, -0.96, 18.36], [4.12, 1.94, 18.35], [5.0, 4.84, 18.37], [0.02, 6.22, 18.4], [6.19, -0.24, 18.4], [7.04, 2.65, 18.37], [7.91, 5.51, 18.37], [8.33, -2.35, 18.4], [9.15, 0.51, 18.36], [11.24, -1.65, 18.35], [8.7, 2.21, 19.55], [10.82, 0.04, 19.5], [11.66, 2.86, 19.5], [12.87, -2.19, 19.55], [2.87, 0.72, 19.5], [3.78, 3.61, 19.55], [9.57, 5.0, 19.54], [4.91, -1.5, 19.53], [5.77, 1.47, 19.54], [6.65, 4.33, 19.54], [1.76, 5.74, 19.53], [7.88, -0.61, 19.53], [4.61, 6.52, 19.54], [1.18, 5.91, 21.86], [5.34, -1.08, 21.86], [3.97, 1.2, 21.75], [2.53, 3.52, 21.76], [3.86, 5.81, 21.76], [8.02, -1.2, 21.86], [6.76, 1.18, 21.76], [5.32, 3.51, 21.74], [6.6, 5.89, 21.74], [10.68, -1.15, 21.75], [9.41, 1.17, 21.76], [8.02, 3.59, 21.74], [9.32, 6.0, 21.76], [13.42, -1.06, 21.76], [12.06, 1.21, 21.77], [10.7, 3.58, 21.75], [7.47, 7.21, 12.34], [9.5, 5.04, 12.34], [4.92, -1.45, 12.13], [0.71, 2.89, 12.33], [1.59, 5.77, 12.35], [7.82, -0.76, 12.32], [2.88, 0.78, 12.25], [3.68, 3.64, 12.27], [4.55, 6.44, 12.28], [10.73, -0.09, 12.32], [5.78, 1.47, 12.3], [6.62, 4.31, 12.26], [8.61, 2.08, 12.42], [-1.68, 6.73, 13.48], [0.36, 4.57, 13.51], [1.16, 7.45, 13.47], [2.42, 2.44, 13.46], [3.28, 5.3, 13.49], [9.51, -1.24, 13.49], [4.51, 0.25, 13.43], [5.35, 3.16, 13.45], [6.22, 6.0, 13.47], [12.45, -0.46, 13.45], [7.4, 0.93, 13.51], [8.26, 3.83, 13.48], [10.33, 1.64, 13.47], [7.87, 5.51, 14.68], [9.94, 3.36, 14.69], [-0.04, 6.26, 14.67], [12.0, 1.2, 14.64], [2.04, 4.1, 14.68], [2.87, 6.97, 14.68], [3.3, -0.94, 14.65], [4.1, 1.95, 14.67], [4.95, 4.82, 14.66], [11.2, -1.69, 14.69], [6.17, -0.25, 14.66], [7.01, 2.65, 14.69], [9.1, 0.46, 14.69], [9.54, 5.04, 15.93], [11.62, 2.88, 15.91], [1.63, 5.78, 15.94], [2.88, 0.73, 15.89], [3.72, 3.62, 15.91], [4.55, 6.5, 15.92], [4.96, -1.44, 15.93], [5.78, 1.44, 15.92], [6.62, 4.33, 15.92], [12.88, -2.16, 15.91], [7.86, -0.72, 15.93], [8.69, 2.16, 15.92], [10.79, 0.0, 15.91], [8.3, 3.83, 17.16], [10.38, 1.68, 17.16], [0.4, 4.57, 17.17], [12.48, -0.47, 17.15], [2.47, 2.41, 17.15], [3.32, 5.3, 17.16], [9.14, 6.72, 17.16], [4.55, 0.24, 17.17], [5.38, 3.14, 17.16], [6.24, 6.02, 17.16], [6.64, -1.91, 17.2], [7.45, 0.97, 17.17], [9.55, -1.19, 17.17], [10.71, 0.45, 1.58], [9.38, 2.79, 1.56], [8.04, 5.11, 1.52], [6.66, 7.46, 1.54], [2.62, 0.4, 1.58], [1.29, 2.79, 1.58], [-0.05, 5.11, 1.53], [-1.43, 7.43, 1.54], [5.31, 0.41, 1.53], [3.98, 2.76, 1.55], [2.64, 5.13, 1.53], [1.26, 7.46, 1.51], [8.0, 0.44, 1.53], [6.66, 2.77, 1.52], [5.32, 5.13, 1.52], [3.96, 7.49, 1.54], [9.38, -0.34, 3.66], [8.04, 2.0, 3.65], [6.69, 4.34, 3.64], [5.33, 6.67, 3.65], [1.28, -0.35, 3.67], [-0.06, 2.01, 3.68], [-1.4, 4.35, 3.66], [-2.78, 6.67, 3.64], [4.0, -0.36, 3.64], [2.65, 1.99, 3.66], [1.3, 4.35, 3.66], [-0.05, 6.68, 3.65], [6.7, -0.36, 3.65], [5.35, 1.99, 3.65], [4.0, 4.34, 3.65], [2.64, 6.69, 3.65], [8.08, 0.44, 5.81], [6.71, 2.8, 5.81], [5.37, 5.11, 5.82], [4.01, 7.48, 5.82], [10.78, 0.45, 5.79], [9.43, 2.81, 5.82], [8.06, 5.13, 5.8], [6.68, 7.46, 5.77], [2.67, 0.42, 5.79], [1.33, 2.79, 5.79], [-0.02, 5.14, 5.81], [-1.39, 7.46, 5.8], [5.39, 0.43, 5.78], [4.02, 2.77, 5.81], [2.67, 5.12, 5.83], [1.3, 7.46, 5.82], [9.48, -0.29, 7.93], [8.08, 2.01, 7.88], [6.77, 4.35, 7.95], [5.37, 6.66, 7.92], [12.17, -0.36, 7.9], [10.83, 2.04, 7.86], [9.44, 4.45, 7.89], [8.04, 6.71, 7.85], [4.08, -0.36, 7.85], [2.69, 1.94, 7.88], [1.36, 4.35, 7.96], [-0.08, 6.7, 7.98], [6.79, -0.33, 7.93], [5.4, 1.98, 7.91], [4.05, 4.29, 7.92], [2.7, 6.68, 7.92], [8.2, 0.47, 10.14], [6.69, 2.75, 10.12], [5.4, 5.07, 10.07], [3.96, 7.55, 10.04], [11.01, 0.55, 10.03], [8.67, 6.14, 10.23], [6.46, 7.48, 10.1], [2.94, -0.26, 10.13], [1.53, 2.8, 10.04], [0.23, 5.22, 10.18], [5.51, 0.38, 10.05], [4.04, 2.55, 10.07], [2.82, 5.15, 10.06], [1.42, 7.47, 10.05], [9.46, 3.02, 10.09]]}, "run_times": ["search for forms and paths on the learned potential PET-MAD, 17 runs (95 to 187 atoms): 2 to 2,326 s each on 8 vCPUs (AMD EPYC, Intel Xeon).", "search for forms and paths on the learned potential PET-MAD, 2 runs (186 to 188 atoms): 3,407 to 8,542 s each on 16 vCPUs (AMD EPYC, Intel Xeon).", "force constants on the learned potential PET-MAD, from which DFT's optimiser starts, 11 runs (186 to 187 atoms): 56 to 420 s each on 8 vCPUs (AMD EPYC, Intel Xeon).", "r²SCAN relaxations of forms, paths and saddles in the DFT code, 14 runs (186 to 187 atoms): 13 to 154 s each on one H100.", "r²SCAN single point, with a search for lower electronic states, in the DFT code, 11 runs (186 to 187 atoms): 75 to 98 s each on one H100.", "PBEsol stresses of the perfect crystal, for its lattice, in the DFT code (2 atoms): 13 s on 16 vCPUs (AMD EPYC).", "PBEsol single point, with a search for lower electronic states, in the DFT code, 4 runs (186 to 187 atoms): 41 to 51 s each on one H100.", "RPBE stresses of the perfect crystal, for its lattice, in the DFT code (2 atoms): 13 s on 16 vCPUs (AMD EPYC).", "RPBE single point, with a search for lower electronic states, in the DFT code, 4 runs (186 to 187 atoms): 42 to 45 s each on one H100.", "r²SCAN single point, with a search for lower electronic states, in the DFT code (187 atoms): 119 s on one H200.", "PBEsol single point, with a search for lower electronic states, in the DFT code (187 atoms): 71 s on one H200.", "RPBE single point, with a search for lower electronic states, in the DFT code (187 atoms): 74 s on one H200.", "r²SCAN relaxations of forms, paths and saddles in the DFT code, 7 runs (95 to 96 atoms): 171 to 936 s each on 8 vCPUs (AMD EPYC, AMD EPYC 9755, Intel Xeon 6975P-C).", "r²SCAN single point, with a search for lower electronic states, in the DFT code, 7 runs (95 to 96 atoms): 584 to 1,461 s each on 8 vCPUs (AMD EPYC, AMD EPYC 9755, Intel Xeon).", "PBEsol single point, with a search for lower electronic states, in the DFT code, 5 runs (95 to 96 atoms): 355 to 788 s each on 8 vCPUs (AMD EPYC, AMD EPYC 9755, Intel Xeon).", "RPBE single point, with a search for lower electronic states, in the DFT code, 5 runs (95 to 96 atoms): 338 to 869 s each on 8 vCPUs (AMD EPYC, AMD EPYC 9755, Intel Xeon)."]}